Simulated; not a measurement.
{"material": "Pnnm InS(010) on R-3m SrZrN₂(10-14)", "family": "junctions of semiconductors and insulators", "design": {"substrate": "SrZrN2", "film": "InS", "fit": 1}, "method": "One abrupt interface between two stoichiometric slabs in vacuum, at 0 K, with the film strained to the substrate. Indices are on the axes of each space group's standard setting. Each crystal was relaxed beforehand in r²SCAN+rVV10 in VASP. The learned potential PET-MAD ranked its faces and endings, and with D3 chose the arrangement, and but for magnetic metals and some other magnets set the film's thinning and inner displacements and each slab's far face, which DFT holds as they are. r²SCAN+rVV10 in our DFT code (PAW, 480 eV, dipole correction) relaxed up to 6 Å on each side of the interface, and the same atoms of each slab alone, for up to three pairs of endings. The values are those of the pair with the highest work of separation less the cost of its two cuts, which is the potential's less what the bare slabs gain in DFT. Band edges are those of the unstrained bulk crystals in HSE06, plus any spin–orbit shift from r²SCAN in VASP, lined up by the atoms' potentials in each slab's middle, and followed to the interface along any field there.", "check_against_measurements": {"summary": "The valence offsets were compared with published measurements on 103 pairs, whatever face was measured, and the conduction offsets on 40, many of them derived from measured gaps. They were 0.91 and 0.93 eV off (root mean square). Half of the valence offsets were within 0.38 eV, but 19 missed by over 1 eV, and the worst by 3.9 eV. Sorted afterwards, those with a face that is said to be made neutral by a partly filled plane, or with a warning of a field, did no better than predicting no change, and those with a gap of over 6 eV were about 1.2 eV off. The work and the dipole are unchecked. About a fifth of the library was added after this comparison: most of its magnets, ordered alloys and semimetals, every crystal of over 24 atoms, and those with Pr, Nd or a noble gas.", "properties": {"valence offset": {"bar": "missed, with a mean error in a change of 0.92 eV, against a bar of 0.35 and 1.76 for predicting no change", "least_change_taken_as_resolved": "0.95 eV"}, "conduction offset": {"bar": "missed, with a mean error in a change of 0.70 eV, against a bar of 0.35 and 1.42 for predicting no change", "least_change_taken_as_resolved": "0.95 eV"}}}, "known_limit": "Our DFT code often warns that a k-mesh, which is shifted off Γ, lacks the crystal's symmetry. For 107 bulk crystals with that warning, the HSE06 gaps were within 0.1 eV of VASP's. Its effect on the slabs is untested.", "warnings": ["Nothing tests how far the two crystals would react in time, or whether this interface could be grown. Other faces, endings or oxygen contents can give very different values."], "caution": "Some of these results are doubtful; see the notes after them.", "substrate": {"formula": "SrZrN2", "space_group": "R-3m", "lattice_lengths_A": [3.37, 3.37, 17.731], "face": "(10-14)", "cells_in_the_ending": 1, "outer_planes_before_relaxing": "SrZrN, N at 0.3 Å, SrZrN at 2.5 Å, N at 2.8 Å", "on_the_relaxed_bare_face": "each element's outermost atom lies at a depth of 0.0 Å for Sr, 0.2 Å for N and 0.4 Å for Zr", "hse06_gap_eV": 1.15, "r2scan_rvv10_gap_without_spin_orbit_coupling_eV": 0.6, "spin_orbit_coupling_included": true, "bare_ionisation_energy_eV": 3.51, "bare_electron_affinity_eV": 2.36}, "film": {"formula": "InS", "space_group": "Pnnm", "lattice_lengths_A": [4.488, 10.7, 3.954], "face": "(010)", "cells_in_the_ending": 1, "outer_planes_before_relaxing": "S, In at 0.4 Å, In at 2.9 Å", "on_the_relaxed_bare_face": "each element's outermost atom lies at a depth of 0.0 Å for S and 1.0 Å for In", "note": "The lattice lengths are the unstrained crystal's, and the bare levels the strained film's.", "hse06_gap_eV": 1.89, "r2scan_rvv10_gap_without_spin_orbit_coupling_eV": 1.48, "spin_orbit_coupling_included": true, "bare_ionisation_energy_eV": 7.17, "bare_electron_affinity_eV": 5.28}, "fit": "4 cells of InS(010) on 3 of SrZrN₂(10-14), with [001] along [3-2-1-1], in 71.5 Å² and 200 atoms; the film is strained by +3.1% and −2.3% in the plane and +0.1% along its normal", "values": {"valence_offset_eV": -1.0, "conduction_offset_eV": -0.26, "work_of_separation_J_per_m2": 0.89, "shortest_distance_across_A": 2.06, "interface_dipole_eV": 2.67, "alignment": "staggered (type II), with the lower conduction edge in InS and the higher valence edge in SrZrN₂"}, "standard_errors": {}, "definitions": {"valence_offset_eV": "The film's valence edge less the substrate's.", "conduction_offset_eV": "The film's conduction edge less the substrate's.", "work_of_separation_J_per_m2": "The energy to part the interface into two relaxed slabs, with the film still strained.", "shortest_distance_across_A": "The shortest distance between an atom of the substrate and one of the film.", "interface_dipole_eV": "How far joining raises the film's levels against the substrate's, from where a common vacuum level puts them."}, "search": ["the learned potential PET-MAD, with D3's dispersion, relaxed 32 placings, and has a work of separation of 1.01 J/m² for this one", "SrZrN₂ ends, before relaxing and in one cell of its face, in SrZrN, N at 0.3 Å, SrZrN at 2.5 Å, N at 2.8 Å", "InS ends, before relaxing and in one cell of its face, in S, In at 0.4 Å, In at 2.9 Å"], "other_endings": [], "bonding": "shortest distance across 2.06 Å (In–N, the film's atom first); contacts within 1.17 times their covalent radii and 0.7 Å of both atoms' shortest: In–N 1.4 per nm² at 2.06 Å, S–Zr 2.8 per nm² at 2.94–3.21 Å, S–Sr 5.6 per nm² at 2.97–3.45 Å, In–Sr 1.4 per nm² at 3.73 Å", "structure": {"cell_A": [[3.37, 7.076, 0.0], [-6.739, 7.076, 0.0], [0.0, 0.0, 64.0]], "symbols": "N Sr Zr N N Sr Zr N N Sr Zr N N Sr Zr N N Sr Zr N N Sr Zr N N Sr Zr N N Sr Zr N N Sr Zr N N Sr Zr N N Sr Zr N N Sr Zr N N Sr Zr N N Sr Zr N N Sr Zr N N Sr Zr N N Sr Zr N N Sr Zr N N Sr Zr N N Sr Zr N N Sr Zr N N Sr Zr N N Sr Zr N N Sr Zr N N Sr Zr N N Sr Zr N N Sr Zr N N Sr Zr N N Sr Zr N N Sr Zr N S In In S S In In S S In In S S In In S S In In S S In In S S In In S S In In S S In In S S In In S S In In S S In In S S In In S S In In S S In In S S In In S S In In S S In In S S In In S S In In S", "substrate_atoms": 120, "positions_from_the_learned_potential_A": [[-0.01, 8.83, 6.87], [-5.05, 6.74, 6.64], [-1.68, 10.27, 7.07], [-3.38, 4.77, 7.08], [-1.69, 10.39, 9.15], [0.0, 8.35, 9.31], [-3.37, 4.92, 9.28], [-5.06, 6.38, 9.44], [-3.37, 4.93, 11.57], [-1.68, 10.0, 11.73], [-5.05, 6.46, 11.73], [-0.0, 7.98, 11.89], [-5.05, 6.54, 14.01], [-3.37, 4.52, 14.17], [-0.0, 8.06, 14.17], [-1.68, 9.59, 14.33], [-0.0, 8.14, 16.44], [-5.05, 6.13, 16.61], [-1.68, 9.67, 16.61], [-3.37, 4.11, 16.77], [-1.68, 9.75, 18.88], [-0.0, 7.73, 19.04], [-3.37, 4.2, 19.04], [-5.05, 5.72, 19.2], [-3.37, 4.28, 21.32], [-1.68, 9.34, 21.48], [-5.05, 5.8, 21.48], [-0.0, 7.32, 21.64], [-5.05, 5.88, 23.76], [-3.37, 3.87, 23.92], [-0.0, 7.4, 23.92], [-1.68, 8.93, 24.08], [0.0, 7.47, 26.15], [-5.04, 5.5, 26.38], [-1.7, 8.97, 26.41], [0.01, 10.52, 26.51], [-1.7, 9.06, 28.53], [-3.38, 7.09, 29.27], [-3.37, 10.65, 28.68], [-1.67, 12.04, 28.77], [-3.38, 8.83, 6.87], [1.68, 6.74, 6.64], [-5.05, 10.27, 7.07], [-3.38, 11.84, 7.08], [-5.06, 10.39, 9.15], [-3.37, 8.35, 9.31], [-3.37, 12.0, 9.28], [1.68, 6.38, 9.44], [-3.37, 12.01, 11.57], [-5.05, 10.0, 11.73], [1.68, 6.46, 11.73], [-3.37, 7.98, 11.89], [1.68, 6.54, 14.01], [-3.37, 11.6, 14.17], [-3.37, 8.06, 14.17], [-5.05, 9.59, 14.33], [-3.37, 8.14, 16.44], [1.68, 6.13, 16.61], [-5.05, 9.67, 16.61], [-3.37, 11.19, 16.77], [-5.05, 9.75, 18.88], [-3.37, 7.73, 19.04], [-3.37, 11.27, 19.04], [1.68, 5.72, 19.2], [-3.37, 11.35, 21.32], [-5.05, 9.34, 21.48], [1.68, 5.8, 21.48], [-3.37, 7.32, 21.64], [1.68, 5.88, 23.76], [-3.37, 10.94, 23.92], [-3.37, 7.4, 23.92], [-5.05, 8.93, 24.08], [-3.38, 7.47, 26.14], [1.69, 5.52, 26.36], [-5.03, 8.95, 26.39], [-3.36, 10.51, 26.47], [-5.07, 9.1, 28.51], [-0.0, 0.04, 29.08], [0.04, 3.57, 28.59], [1.67, 5.02, 28.75], [-0.01, 1.75, 6.87], [-1.68, 6.74, 6.64], [-1.68, 3.19, 7.07], [-0.01, 4.77, 7.08], [-1.69, 3.31, 9.15], [0.0, 1.27, 9.31], [-0.0, 4.92, 9.28], [-1.69, 6.38, 9.44], [-0.0, 4.93, 11.57], [-1.68, 2.92, 11.73], [-1.68, 6.46, 11.73], [-0.0, 0.91, 11.89], [-1.68, 6.54, 14.01], [-0.0, 4.52, 14.17], [-0.0, 0.99, 14.17], [-1.68, 2.51, 14.33], [-0.0, 1.07, 16.44], [-1.68, 6.13, 16.61], [-1.68, 2.59, 16.61], [-0.0, 4.11, 16.77], [-1.68, 2.67, 18.88], [-0.0, 0.66, 19.04], [-0.0, 4.2, 19.04], [-1.68, 5.72, 19.2], [-0.0, 4.28, 21.32], [-1.68, 2.26, 21.48], [-1.68, 5.8, 21.48], [-0.0, 0.25, 21.64], [-1.68, 5.88, 23.76], [-0.0, 3.87, 23.92], [-0.0, 0.33, 23.92], [-1.68, 1.85, 24.08], [0.01, 0.39, 26.15], [-1.69, 5.53, 26.41], [-1.71, 1.88, 26.41], [-0.01, 3.47, 26.49], [-1.67, 1.97, 28.54], [-0.03, 7.13, 29.21], [-3.38, 3.56, 28.69], [-1.7, 4.98, 28.83], [0.01, 0.54, 57.36], [-0.08, 2.75, 56.34], [-3.85, 8.75, 53.96], [-6.15, 7.66, 53.62], [-0.66, 3.24, 51.53], [-0.05, 0.79, 51.17], [-5.75, 7.52, 48.61], [-3.46, 8.61, 48.24], [-6.41, 7.73, 46.18], [-0.28, 3.1, 45.81], [-3.85, 8.75, 43.25], [-6.14, 7.67, 42.89], [-0.66, 3.24, 40.82], [-0.05, 0.79, 40.46], [-5.75, 7.52, 37.9], [-3.46, 8.61, 37.53], [-6.25, 7.72, 35.44], [-0.44, 3.22, 34.87], [-3.58, 8.49, 32.6], [-5.35, 7.11, 31.61], [1.7, 4.07, 57.36], [1.6, 6.28, 56.34], [-2.16, 12.29, 53.96], [-4.46, 11.2, 53.62], [1.02, 6.78, 51.53], [1.63, 4.33, 51.17], [-4.07, 11.06, 48.61], [-1.78, 12.15, 48.24], [-4.73, 11.27, 46.18], [1.41, 6.64, 45.81], [-2.16, 12.29, 43.25], [-4.46, 11.2, 42.89], [1.02, 6.78, 40.82], [1.63, 4.33, 40.46], [-4.07, 11.06, 37.9], [-1.78, 12.15, 37.53], [-4.71, 11.3, 35.4], [1.6, 6.66, 35.11], [-1.79, 11.82, 32.44], [-3.73, 10.66, 31.47], [-0.83, 9.38, 57.36], [-4.3, 4.52, 56.34], [-1.32, 3.44, 53.96], [-0.25, 9.43, 53.62], [-1.51, 12.08, 51.53], [-0.9, 9.63, 51.17], [0.14, 9.29, 48.61], [-0.93, 3.31, 48.24], [-0.51, 9.5, 46.18], [-4.49, 4.87, 45.81], [-1.32, 3.45, 43.25], [-0.24, 9.43, 42.89], [-1.51, 12.08, 40.82], [-0.9, 9.63, 40.46], [0.14, 9.29, 37.9], [-0.93, 3.31, 37.53], [-0.7, 9.54, 35.43], [-4.62, 5.04, 35.1], [-0.76, 4.31, 31.77], [0.16, 10.31, 31.67], [-2.52, 5.84, 57.36], [-2.61, 8.05, 56.34], [0.36, 6.98, 53.96], [-1.93, 5.89, 53.62], [-3.19, 8.55, 51.53], [-2.58, 6.1, 51.17], [-1.54, 5.75, 48.61], [0.75, 6.84, 48.24], [-2.2, 5.96, 46.18], [-2.8, 8.41, 45.81], [0.37, 6.98, 43.25], [-1.93, 5.9, 42.89], [-3.19, 8.55, 40.82], [-2.58, 6.1, 40.46], [-1.54, 5.75, 37.9], [0.75, 6.84, 37.53], [-2.23, 5.94, 35.47], [-2.98, 8.37, 35.18], [0.25, 8.32, 33.27], [-1.49, 7.03, 31.89]], "relaxed_positions_A": [[-0.01, 8.83, 6.87], [-5.05, 6.74, 6.64], [-1.68, 10.27, 7.07], [-3.38, 4.77, 7.08], [-1.69, 10.39, 9.15], [0.0, 8.35, 9.31], [-3.37, 4.92, 9.28], [-5.06, 6.38, 9.44], [-3.37, 4.93, 11.57], [-1.68, 10.0, 11.73], [-5.05, 6.46, 11.73], [0.0, 7.98, 11.89], [-5.05, 6.54, 14.01], [-3.37, 4.52, 14.17], [0.0, 8.06, 14.17], [-1.68, 9.59, 14.33], [0.0, 8.14, 16.44], [-5.05, 6.13, 16.61], [-1.68, 9.67, 16.61], [-3.37, 4.11, 16.77], [-1.68, 9.75, 18.88], [0.0, 7.73, 19.04], [-3.37, 4.2, 19.04], [-5.05, 5.72, 19.2], [-3.37, 4.28, 21.32], [-1.68, 9.34, 21.48], [-5.05, 5.8, 21.48], [0.0, 7.32, 21.64], [-5.05, 5.88, 23.76], [-3.37, 3.87, 23.92], [0.0, 7.4, 23.92], [-1.68, 8.93, 24.08], [-0.01, 7.5, 26.2], [-5.07, 5.53, 26.36], [-1.71, 8.96, 26.35], [-0.02, 10.56, 26.52], [-1.68, 9.11, 28.54], [-3.43, 7.28, 29.16], [-3.39, 10.71, 28.62], [-1.68, 12.07, 28.77], [-3.38, 8.83, 6.87], [1.68, 6.74, 6.64], [-5.05, 10.27, 7.07], [-3.38, 11.84, 7.08], [-5.06, 10.39, 9.15], [-3.37, 8.35, 9.31], [-3.37, 12.0, 9.28], [1.68, 6.38, 9.44], [-3.37, 12.01, 11.57], [-5.05, 10.0, 11.73], [1.68, 6.46, 11.73], [-3.37, 7.98, 11.89], [1.68, 6.54, 14.01], [-3.37, 11.6, 14.17], [-3.37, 8.06, 14.17], [-5.05, 9.59, 14.33], [-3.37, 8.14, 16.44], [1.68, 6.13, 16.61], [-5.05, 9.67, 16.61], [-3.37, 11.19, 16.77], [-5.05, 9.75, 18.88], [-3.37, 7.73, 19.04], [-3.37, 11.27, 19.04], [1.68, 5.72, 19.2], [-3.37, 11.35, 21.32], [-5.05, 9.34, 21.48], [1.68, 5.8, 21.48], [-3.37, 7.32, 21.64], [1.68, 5.88, 23.76], [-3.37, 10.94, 23.92], [-3.37, 7.4, 23.92], [-5.05, 8.93, 24.08], [-3.38, 7.5, 26.21], [1.69, 5.54, 26.34], [-5.03, 8.95, 26.34], [-3.38, 10.54, 26.48], [-5.09, 9.13, 28.53], [-0.0, 0.06, 29.08], [0.09, 3.51, 28.55], [1.67, 5.03, 28.76], [-0.01, 1.75, 6.87], [-1.68, 6.74, 6.64], [-1.68, 3.19, 7.07], [-0.01, 4.77, 7.08], [-1.69, 3.31, 9.15], [0.0, 1.27, 9.31], [-0.0, 4.92, 9.28], [-1.69, 6.38, 9.44], [0.0, 4.93, 11.57], [-1.68, 2.92, 11.73], [-1.68, 6.46, 11.73], [0.0, 0.91, 11.89], [-1.68, 6.54, 14.01], [0.0, 4.52, 14.17], [0.0, 0.99, 14.17], [-1.68, 2.51, 14.33], [0.0, 1.07, 16.44], [-1.68, 6.13, 16.61], [-1.68, 2.59, 16.61], [0.0, 4.11, 16.77], [-1.68, 2.67, 18.88], [0.0, 0.66, 19.04], [0.0, 4.2, 19.04], [-1.68, 5.72, 19.2], [0.0, 4.28, 21.32], [-1.68, 2.26, 21.48], [-1.68, 5.8, 21.48], [0.0, 0.25, 21.64], [-1.68, 5.88, 23.76], [0.0, 3.87, 23.92], [0.0, 0.33, 23.92], [-1.68, 1.85, 24.08], [-0.0, 0.43, 26.19], [-1.7, 5.55, 26.44], [-1.69, 1.86, 26.38], [-0.01, 3.5, 26.5], [-1.66, 2.02, 28.55], [0.03, 7.22, 29.16], [-3.5, 3.5, 28.59], [-1.68, 5.06, 29.03], [0.13, 0.42, 57.52], [0.03, 2.63, 56.5], [-3.73, 8.63, 54.12], [-6.03, 7.54, 53.79], [-0.55, 3.12, 51.7], [0.06, 0.67, 51.33], [-5.64, 7.41, 48.77], [-3.35, 8.5, 48.4], [-6.29, 7.62, 46.34], [-0.16, 2.99, 45.98], [-3.73, 8.64, 43.42], [-6.03, 7.55, 43.05], [-0.55, 3.12, 40.99], [0.06, 0.67, 40.62], [-5.64, 7.41, 38.06], [-3.35, 8.5, 37.69], [-6.14, 7.57, 35.63], [-0.2, 3.0, 35.2], [-3.53, 8.46, 32.7], [-5.33, 7.09, 31.69], [1.81, 3.96, 57.52], [1.72, 6.17, 56.5], [-2.05, 12.17, 54.12], [-4.34, 11.08, 53.79], [1.14, 6.66, 51.7], [1.75, 4.21, 51.33], [-3.95, 10.95, 48.77], [-1.66, 12.04, 48.4], [-4.61, 11.15, 46.34], [1.52, 6.53, 45.98], [-2.04, 12.17, 43.42], [-4.34, 11.09, 43.05], [1.14, 6.66, 40.99], [1.75, 4.21, 40.62], [-3.95, 10.95, 38.06], [-1.66, 12.04, 37.69], [-4.66, 11.18, 35.53], [1.59, 6.56, 35.22], [-1.96, 11.85, 32.6], [-3.79, 10.61, 31.54], [-0.72, 9.27, 57.52], [-4.18, 4.4, 56.5], [-1.2, 3.33, 54.12], [-0.13, 9.31, 53.79], [-1.39, 11.97, 51.7], [-0.78, 9.52, 51.33], [0.26, 9.18, 48.77], [-0.82, 3.19, 48.4], [-0.4, 9.38, 46.34], [-4.37, 4.76, 45.98], [-1.2, 3.33, 43.42], [-0.13, 9.32, 43.05], [-1.39, 11.97, 40.99], [-0.78, 9.52, 40.62], [0.26, 9.18, 38.06], [-0.82, 3.19, 37.69], [-0.61, 9.49, 35.66], [-4.54, 4.97, 35.24], [-1.79, 4.97, 31.08], [0.05, 10.25, 31.78], [-2.4, 5.73, 57.52], [-2.5, 7.94, 56.5], [0.48, 6.86, 54.12], [-1.82, 5.77, 53.79], [-3.08, 8.43, 51.7], [-2.47, 5.98, 51.33], [-1.43, 5.64, 48.77], [0.87, 6.73, 48.4], [-2.08, 5.85, 46.34], [-2.69, 8.29, 45.98], [0.48, 6.87, 43.42], [-1.81, 5.78, 43.05], [-3.08, 8.43, 40.99], [-2.47, 5.98, 40.62], [-1.43, 5.64, 38.06], [0.87, 6.73, 37.69], [-2.11, 5.8, 35.6], [-2.83, 8.23, 35.29], [1.05, 8.91, 33.73], [-1.36, 7.2, 31.91]], "largest_force_eV_per_A": 0.074}, "notes_on_the_results": {"warnings": ["The joined cell has rearranged, moving an atom of In in InS by 2.4 Å, and another search could end elsewhere.", "Alone, the slab of InS has rearranged, moving an atom of In by 1.5 Å. Its bare levels are that slab's, and the work is measured against it."]}, "run_times": ["structure search with the learned potential PET-MAD and D3 (200 atoms): 260 s on 16 vCPUs (AMD EPYC).", "r²SCAN+rVV10 potentials and edges of a bulk crystal in our DFT code, 2 runs (4 to 8 atoms): 5 to 10 s each on 16 vCPUs (AMD EPYC, Intel Xeon).", "HSE06 band edges of a bulk crystal in our DFT code, 2 runs (4 to 8 atoms): 8 to 13 s each on 16 vCPUs (AMD EPYC).", "r²SCAN+rVV10 relaxation of a slab in our DFT code, 3 runs (80 to 200 atoms): 89 to 1,289 s each on 16 vCPUs (AMD EPYC, Intel Xeon).", "r²SCAN+rVV10 single point of a slab in our DFT code, 3 runs (80 to 200 atoms): 52 to 416 s each on 16 vCPUs (AMD EPYC, Intel Xeon)."]}